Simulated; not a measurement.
{"property": "local vibrational modes of a defect", "host": "Hf₀.₅Zr₀.₅O₂ in hafnia's polar orthorhombic form, with Hf and Zr in alternate (001) planes", "formula": "HfZrO4", "defect": "an interstitial N", "symbol": "N_i", "charge": "+3", "space_group_of_the_host": "Pc", "series": ["Local modes of an interstitial atom in Hf₀.₅Zr₀.₅O₂ in hafnia's polar orthorhombic form, with Hf and Zr in alternate (001) planes", "Local modes of N_i in Hf₀.₅Zr₀.₅O₂ in hafnia's polar orthorhombic form, with Hf and Zr in alternate (001) planes, by charge", "Local modes of N_i(+3) across hosts"], "method": "Every value is calculated by DFT, and not measured, in the plane-wave PAW program VASP 6.6.1, and is in the meta-GGA r²SCAN unless it's under another method's name. The cell has 96 sites, on the lattice of r²SCAN in our DFT code, with one mean-value k-point, a cutoff of 500 eV and the PAW files Hf_sv_GW, N_GW_new, O_GW_new and Zr_sv_GW. Its charge has a uniform background, and its forces no correction for that. Each run began with a rough one in PBEsol, from neutral atoms, whose mismatch in charge can set off a BRMIX warning there. The form and spin that it starts from were the lowest at this charge in HSE06, in a search of many sites, shapes and spins in our DFT code, in which this charge is stable for some Fermi levels. That leaves out states whose carrier spreads into the host's bands. Such a search misses a lower form in about 4% of cases. r²SCAN relaxed that start, and moved the light atom (N#1) by ±0.02 Å along three axes. The other force constants began as the perfect supercell's in r²SCAN, with guessed springs for new bonds. Those that a local mode needs were then calculated, by further moves along it, until at least 95% of it lay along calculated moves. That analysis is by our own code. To compare methods, the screened hybrid HSE06 and the GGAs PBEsol and RPBE were each set to relax the defect in that cell, and to move it there along the highest of those modes, up to three (only the highest of a degenerate set), allowing for a small change in their shape. All keep that one lattice. Each method's own would change its values. There is no dispersion term, spin–orbit coupling, temperature or zero-point expansion of the lattice.", "lab_check": "For modes of heavier atoms, r²SCAN passed a check against 45 measured lines in semiconductors, with none in an oxide. It found no mode for one. Its harmonic values of the rest were 2.0% off on average and 9% at worst, and its changes between defects in one host were 8% off, with the right sign in 269 of the 270 that were over 3%. HSE06 was about 2% off, and PBEsol and RPBE 3 to 4% too low. Over both H and heavier atoms, 45 isotope shifts were 4.6% off. Most of the measured lines were read in abstracts, reviews and tables, and no mode in a gap of the host's bands was among them.", "known_error": "In 95 defects in oxides, nitrides and other crystals with wide gaps, a cell of about twice this size changed local modes by 0.5% on average and 2.6% at most, but for one that relaxed otherwise. A 2×2×2 k-mesh changed those of about 120 defects by 0.2% on average and 3% at most. Harder PAW files at 950 eV changed 115 defects' modes by 0.5% on average and 7% at most. Moving every atom changed three defects' by at most 0.2%. A mode near a band's edge can count as local in one cell and not in another, and one can be missed if it's weakly localised, above all in a gap, or if it lies mostly on a displaced neighbour. Under 1,000 cm⁻¹ HSE06's values, which come from its forces, are now and then rough. ", "definitions": "A local mode here lies outside the perfect crystal's phonon bands (over 1% above their top, or in a gap and 2.5% clear of them), and has at least 30% of its kinetic energy on the light atoms and their neighbours. The defect's other atoms may have modes of their own, which are given apart, and only where they were calculated and lie over 2% above the bands. The point group is that of the atoms within about 3 Å of the defect, to 0.05 Å. Modes that it makes degenerate are given as one, at their mean, since the cell's shape and its k-points can split them, and can lower the point group too. Wavenumbers are harmonic unless they're called anharmonic, and are for each element's commonest isotope. Whether a mode shows in infrared absorption or Raman scattering isn't calculated. A light atom's force constants and own wavenumbers are with every other atom held, along its three principal axes, and aren't lines of a spectrum. Its quartiles are those of the wavenumbers among which its kinetic energy along that axis is shared once all atoms move. Inside the host's bands these are rough, since they rest mostly on the perfect crystal's force constants, and are no sharp lines. A small v is a vacancy.", "structure_in_r²SCAN": {"shape": "One N lies between the sites, with 3 O at 1.42 to 1.43 Å, 2 Hf at 2.27 to 2.38 Å and 1 Zr at 2.93 Å.", "point_group": "C1", "atoms_Å": {"N#1": "0.000 0.000 0.000", "O#2": "-1.209 0.153 -0.731", "O#3": "-0.270 0.617 1.254", "O#4": "0.960 0.852 -0.633", "Hf#5": "1.963 -1.130 -0.099", "Hf#6": "-0.822 2.219 -0.210", "Zr#7": "-1.139 -1.114 2.459"}, "largest_force_left_eV/Å": 0.006}, "electrons_in_r²SCAN": {"net_spin_μB": 0, "least_gap_within_one_spin_at_the_k_point_eV": 4.51, "energies_of_other_net_spins_above_it_unrelaxed_eV": {"2 μB": 4.56}}, "top_of_the_host's_phonon_bands_in_r²SCAN": "784 cm⁻¹, from the force constants of a perfect cell of 144 sites. Those lack the long-range field of the longest longitudinal optical waves, which may lie higher, or in a gap. Without that field a gap among the optical bands can also close, and a mode in it then isn't listed.", "local_modes": [{"r²SCAN_wavenumber_cm⁻¹": 1019, "degeneracy": 1, "lies": "30% above the host's phonon bands", "shares_of_its_kinetic_energy": {"N#1": 0.76, "O#2": 0.09, "O#3": 0.08, "O#4": 0.06}, "moves_for_a_longest_of_1": {"N#1": "0.45 -0.89 0.06", "O#2": "-0.24 0.18 -0.12", "O#3": "-0.11 0.22 0.18", "O#4": "0.10 0.22 -0.12"}, "changes_of_bonds_with_those_moves": {"N#1–O#2": 0.79, "N#1–O#3": 0.69, "N#1–O#4": 0.51, "N#1–Hf#5": -0.84, "N#1–Hf#6": 1.0, "N#1–Zr#7": -0.22}, "isotopes_in_r²SCAN": [{"change": "¹⁵N in place of ¹⁴N at N#1", "wavenumber_cm⁻¹": 993, "shift_cm⁻¹": -25.9}], "by_method_cm⁻¹": {"r²SCAN": 1019, "HSE06": 1081, "PBEsol": 1004, "RPBE": 986}, "methods'_range_as_%_of_their_mean": 9.3}, {"r²SCAN_wavenumber_cm⁻¹": 800, "degeneracy": 1, "lies": "2% above the host's phonon bands, but so near them that the longest longitudinal optical waves, which the cell lacks, may reach it", "shares_of_its_kinetic_energy": {"N#1": 0.6, "O#4": 0.1, "O#2": 0.09, "O#3": 0.08}, "moves_for_a_longest_of_1": {"N#1": "0.17 -0.02 -0.99", "O#2": "0.01 0.01 0.35", "O#3": "-0.13 0.18 0.25", "O#4": "-0.08 -0.16 0.35"}, "changes_of_bonds_with_those_moves": {"N#1–O#2": -0.55, "N#1–O#3": 1.23, "N#1–O#4": -0.85, "N#1–Hf#5": -0.21, "N#1–Zr#7": 0.92}, "isotopes_in_r²SCAN": [{"change": "¹⁵N in place of ¹⁴N at N#1", "no_value": "It then mixes with other modes, or no longer counts as local."}], "by_method_cm⁻¹": {"r²SCAN": 800, "HSE06": 911, "PBEsol": 786, "RPBE": 766}, "methods'_range_as_%_of_their_mean": 17.8}], "light_atoms_in_r²SCAN": [{"atom": "N#1", "neighbours_Å": {"O#2": 1.421, "O#3": 1.423, "O#4": 1.431, "Hf#5": 2.268, "Hf#6": 2.375, "Zr#7": 2.93}, "principal_axes": [{"axis": "-0.45 0.89 -0.07", "force_constant_eV/Å²": 43.8, "own_wavenumber_cm⁻¹": 922, "quartiles_cm⁻¹": [1020, 1020, 1020]}, {"axis": "-0.03 0.06 1.00", "force_constant_eV/Å²": 23.3, "own_wavenumber_cm⁻¹": 673, "quartiles_cm⁻¹": [370, 800, 800]}, {"axis": "0.89 0.45 0.00", "force_constant_eV/Å²": 20.4, "own_wavenumber_cm⁻¹": 629, "quartiles_cm⁻¹": [280, 730, 790]}]}], "bonds_by_method_Å": {"mean from N#1 to O#2, O#3 and O#4": {"r²SCAN": 1.425, "HSE06": 1.4, "PBEsol": 1.422, "RPBE": 1.438}}, "host_crystal": {"primitive_cell_Å": ["0.0000 5.0511 0.0000", "-0.0077 0.0000 5.0781", "5.2654 0.0000 -0.0080"], "supercell_matrices": {"96 sites": [[0, 0, 2], [1, 2, 0], [-2, 0, 1]]}}, "run_times": ["r²SCAN relaxation, force constants and local modes, in VASP, in the small cell (97 atoms): 6,920 s on 16 vCPUs (AMD EPYC).", "HSE06 relaxation and displacements, in VASP, in the small cell (97 atoms): 7,880 s on 32 vCPUs (AMD EPYC).", "PBEsol relaxation and displacements, in VASP, in the small cell (97 atoms): 1,121 s on 16 vCPUs (Intel Xeon).", "RPBE relaxation and displacements, in VASP, in the small cell (97 atoms): 1,178 s on 16 vCPUs (Intel Xeon).", "r²SCAN single point at another spin, in VASP, in the small cell (97 atoms): 463 s on 16 vCPUs (AMD EPYC)."]}